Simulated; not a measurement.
{"film": "amorphous In–Sn oxide (In:Sn = 5:1)", "defect": "an oxygen vacancy", "series": "Oxygen vacancies in amorphous In–Sn oxide (In:Sn = 5:1), from site to site", "method": "Plane-wave PAW DFT in our DFT code, at the one k-point (¼, ¼, ¼) and at the film's own fixed lattice. r²SCAN found the structures, with the middle of a smooth cutoff at 330 eV in the searches and then at 540 eV. HSE06, DD-PBE0 and HISS are single points at those structures, at 510 eV. DD-PBE0 has 1/ε∞ = 0.242 of exact exchange, by the film's calculated ε∞, and HISS is a double range-separated hybrid. An even number of electrons was relaxed without spin, and then tested for a lower magnetic state in r²SCAN, but in the hybrids only at saddles with a narrow gap. \"HSE06, relaxed\" is no single point, but has each structure converged again in HSE06. At each charge DFT relaxed starting structures about the site, and for a full shell that stayed there a learned potential proposed more. The lowest form at the site was taken, which needn't be the lowest in the cell. Where hops were searched, it then settled, step by step, into any lower minimum that it reaches with its electrons kept, either over less than 0.2 eV or, if that minimum is no hop away, by a way no higher than its lowest hop. Values are for the settled form unless they say otherwise. A vacancy lies at that O site of the perfect film which is left over when all O are matched to those by the least movement, so it can move while trapped electrons stay on some of the same metals. An ionised one often settles at another site, and its main level then includes that move. Annealing, which wasn't done, would let an ionised one find lower sites and the glass close up further about it, and so raise its levels. Where no other start held two electrons, some moved metals or an O by 1 to 3 Å to make room for them, and how fast such a form arises is unknown. A hop moves an O or H by over 1.5 Å to another site, or changes what an H is bonded to. It keeps any trapped electrons at every minimum and saddle on its way, and in r²SCAN has a barrier back of at least 0.15 eV. Its barrier is r²SCAN's highest saddle over the start, with no zero-point energy or correction for images. Where it has several, those within 0.1 eV of that one were tested too, and some lower ones, as where its prefactor is large. Its rate adds the waiting time over any of them that lengthens the wait by a quarter or more in some method. An untested one may still be the slowest. A rate is along that one way, and counts no time in any minimum but the start. A hop's end may fall further. A single hop may be undone, so these aren't the activation energies of diffusion. Climbing-image nudged elastic bands (NEBs) ran towards the likeliest neighbouring minima. A saddle was sought at each hump, and any that converged was relaxed down both sides, until saddles, or NEBs with no hump, joined the two ends, or a few rounds had run. The lowest hops found are given, with each sort of end in turn. Rates are from harmonic transition-state theory with quantum modes and no thermal expansion, times Skodje and Truhlar's tunnelling factor for a parabolic barrier. A prefactor is one saddle's rate divided by exp(−barrier/kT), so it includes the zero-point energy, which the barrier leaves out. Every method's rate has r²SCAN's prefactor, in which any other mode within 15 cm⁻¹ of zero counts as 15. The modes are the whole cell's, at the lower cutoff. Structures and charges are r²SCAN's. A metal counts as bonded to O and to H within 2.65 and 2.45 Å for In and 2.6 and 2.35 Å for Sn. A bond to O is broken or made if it passes that by 0.15 Å on both sides. Coordinates are in Å from the O, the vacant site, the H or the middle of two H.", "film's_making": "The film is modelled by 6 cubic and periodic cells of 155 atoms, with no surface and no hydrogen of their own. They're fully oxidised (In at +3, Sn at +4), so no cation dopes them, and they have no carriers. A learned potential cooled each from a melt, at 30 K/ps from 1,900 to 700 K, at no pressure. Its cations began mixed at random, and cells so small can't show whether they would separate. 3 more of this film's cells were dropped for beginning to crystallise. r²SCAN relaxed the cells to zero pressure, though a cube keeps a shear stress, mostly of 1 to 2 GPa, and aged them: it put a vacancy (neutral, and +2) or a proton at each O, or a hydride beside each metal atom, relaxed, undid that and relaxed again, and kept forms that were over 0.04 eV lower with no O–O or metal–metal bond. A wider search can still find lower ones. A sputtered or ALD film isn't made so, and its structure may differ.", "known_errors": "A random sample of defects was repeated, across some tens of amorphous oxides of In or Sn with various other cations. At the same structures, 55 r²SCAN barriers differed in VASP by 0.04 eV (root mean square; 5% of their mean). Against the RPA at the same structures, 227 barriers differed by 14% of their mean in r²SCAN, 8% in HSE06, 7% in DD-PBE0 and 18% in HISS (root mean squares). On average r²SCAN's were 7% lower, and HISS's 7% higher. The following tests are of the same methods in amorphous In–Ga–Zn oxides, and not in this film. At 34 sites r²SCAN's search was repeated with twice the effort and another seed. Of their 50 lowest barriers, 37 stayed within 0.05 eV. The rest moved by a median of 24%, and three several-fold, mostly as the defect began in another form. At the full cutoff and with opposite finite differences, 12 hops' r²SCAN prefactors moved by 0.08 of a decade (root mean square; 20%), but the harmonic approximation itself wasn't tested. Converged again in cells eight times as large, in r²SCAN at the lower cutoff, 61 barriers moved by 0.10 eV (root mean square; 12% of their mean), and most where the defect rearranges the film widely. Nine more had saddles whose filled level lay over r²SCAN's conduction edge or within 0.3 eV of it, and at least four of those ionised. Even with their electrons kept at the defect, the nine fell by 25% on average (17% in HSE06 at those structures), and two by over 75%. ", "lab_check": "Nothing that this method gives for defects in this film has been checked against measurements. Against six measured amorphous oxides with Sn or Mg, HSE06's gaps were on average 31% too narrow, and HISS's and DD-PBE0's 12 and 15% off (root mean squares). What follows is of the same method in oxides of In, Ga and Zn alone. We found no measured barrier or rate that is known to be this defect's, so these values are unchecked. Models of films' anneals and transistors' drift that were built on like calculations have missed their tests against measurements.", "cell": {"atoms": "In50 Sn10 O95", "side_Å": 12.66, "film's_density_g/cm³": 6.92}, "site": "cell 5, site 148 (In2Sn), an O that was chosen at random, apart from its cell's others", "charges": [{"charge": "+2", "start": {"vacant_O_site_in_the_perfect_film,_which_isn't_the_chosen_one": {"its_metals_(and_how_many_O_each_has)": "Sn at 2.04 Å (5 O), In at 2.28 Å (5 O), In at 2.29 Å (6 O), In at 2.32 Å (6 O)", "Bader_charge_e": -1.3, "electron's_potential_energy_over_the_mean_at_O_eV": -0.0}}, "search": "26 relaxations at neighbouring places, 88 NEBs and 101 saddles", "hops": [{"hop": "the vacancy moves", "saddles_on_the_way": 3, "at_the_highest": "a rearrangement on the way", "film's_change": {"furthest_move": "O by 1.51 Å", "move_over_0.5_Å": "13 O, 5 In and 2 Sn", "bonds_broken": "10 In–O and 3 Sn–O", "bonds_made": "6 In–O and 3 Sn–O"}, "saddle": {"its_unstable_mode_moves_most": "O", "moving_O's_metals": "In at 2.07 Å (5 O), In at 2.12 Å (4 O), Sn at 2.51 Å (7 O), In at 2.54 Å (6 O)", "atoms_within_3.5_Å_of_the_moving_O_xyz": "O 0.00 0.00 0.00; In -0.76 -1.64 1.01; In 2.11 -0.13 -0.21; Sn -0.30 0.13 -2.49; In -0.17 2.53 0.11; O 1.67 0.23 -2.15; O -2.17 -0.56 -1.75; O 2.07 1.97 -0.03; O -0.62 2.07 -1.94; O -1.42 1.64 2.48; O -2.77 -1.15 1.44; O 2.85 -1.41 1.18; O -0.37 -1.02 3.23", "imaginary_wavenumber_cm⁻¹": 64}, "end": {"metals_about_the_emptied_site": "In2Sn"}, "end_over_the_start_eV": {"r²SCAN": -0.18, "HSE06": -0.34, "DD-PBE0": -0.33, "HISS": -0.51, "HSE06, relaxed": -0.3}, "barrier_eV": {"r²SCAN": 0.54, "HSE06": 0.49, "DD-PBE0": 0.49, "HISS": 0.49, "HSE06, relaxed": 0.51}, "barrier's_range_across_methods": {"eV": 0.05, "percent_of_their_mean": 11}, "zero-point_change_eV": 0.04, "rates": {"100 °C": {"prefactor_THz": 0.061, "log10_of_the_rate_per_second": {"r²SCAN": 3.4, "HSE06": 4.2, "DD-PBE0": 4.1, "HISS": 4.2, "HSE06, relaxed": 3.8}, "range_in_decades": 0.7}, "250 °C": {"prefactor_THz": 0.072, "log10_of_the_rate_per_second": {"r²SCAN": 5.6, "HSE06": 6.1, "DD-PBE0": 6.1, "HISS": 6.1, "HSE06, relaxed": 5.9}, "range_in_decades": 0.5}, "400 °C": {"prefactor_THz": 0.078, "log10_of_the_rate_per_second": {"r²SCAN": 6.8, "HSE06": 7.2, "DD-PBE0": 7.2, "HISS": 7.2, "HSE06, relaxed": 7.0}, "range_in_decades": 0.4}}}, {"hop": "the vacancy moves", "saddles_on_the_way": 3, "film's_change": {"furthest_move": "O by 2.14 Å", "move_over_0.5_Å": "8 O, 1 Sn and 5 In", "bonds_broken": "8 In–O and 3 Sn–O", "bonds_made": "5 In–O and 3 Sn–O"}, "saddle": {"its_unstable_mode_moves_most": "O", "moving_O's_metals": "Sn at 1.95 Å (6 O), In at 2.02 Å (4 O)", "atoms_within_3.5_Å_of_the_moving_O_xyz": "O 0.00 0.00 0.00; Sn -1.22 0.90 -1.21; In 1.11 0.80 1.48; O -1.19 -1.16 -2.09; O 1.47 -2.30 0.00; Sn 0.45 -2.31 -1.69; O -0.72 1.17 2.58; In -1.60 -0.81 2.45; O -3.03 0.24 -0.40; O 0.09 1.13 -2.85; O -1.47 2.74 -0.43; O 1.18 2.80 1.16; O 1.99 -0.69 2.51; O 1.98 -1.00 -2.43; In 2.30 1.07 -2.17; In -2.70 -2.06 -0.76; O -2.25 -2.37 1.25", "imaginary_wavenumber_cm⁻¹": 105}, "end": {"metals_about_the_emptied_site": "In2Sn"}, "end_over_the_start_eV": {"r²SCAN": 0.69, "HSE06": 0.65, "DD-PBE0": 0.65, "HISS": 0.68, "HSE06, relaxed": 0.69}, "barrier_eV": {"r²SCAN": 0.87, "HSE06": 0.8, "DD-PBE0": 0.81, "HISS": 0.81, "HSE06, relaxed": 0.84}, "barrier's_range_across_methods": {"eV": 0.07, "percent_of_their_mean": 8}, "zero-point_change_eV": 0.03, "rates": {"100 °C": {"prefactor_THz": 0.29, "log10_of_the_rate_per_second": {"r²SCAN": -0.3, "HSE06": 0.6, "DD-PBE0": 0.6, "HISS": 0.5, "HSE06, relaxed": 0.2}, "range_in_decades": 0.9}, "250 °C": {"prefactor_THz": 0.35, "log10_of_the_rate_per_second": {"r²SCAN": 3.1, "HSE06": 3.8, "DD-PBE0": 3.8, "HISS": 3.7, "HSE06, relaxed": 3.5}, "range_in_decades": 0.7}, "400 °C": {"prefactor_THz": 0.37, "log10_of_the_rate_per_second": {"r²SCAN": 5.0, "HSE06": 5.5, "DD-PBE0": 5.5, "HISS": 5.5, "HSE06, relaxed": 5.3}, "range_in_decades": 0.5}}}, {"hop": "the vacancy moves", "saddles_on_the_way": 3, "film's_change": {"furthest_move": "O by 3.32 Å", "move_over_0.5_Å": "6 O, 3 In and 1 Sn", "bonds_broken": "9 In–O and 2 Sn–O", "bonds_made": "8 In–O and 2 Sn–O"}, "saddle": {"its_unstable_mode_moves_most": "O", "moving_O's_metals": "Sn at 1.97 Å (5 O), In at 2.01 Å (5 O)", "atoms_within_3.5_Å_of_the_moving_O_xyz": "O 0.00 0.00 0.00; Sn -0.63 -0.98 1.59; In -0.91 0.50 -1.72; O 1.22 -0.68 2.23; O 1.48 -0.14 -2.21; O -2.44 -0.17 1.19; In 2.84 0.64 -0.89; O 2.30 2.02 0.61; O -0.72 -2.37 -2.06; O 0.16 2.30 -2.25; O -2.55 1.74 -1.18; In -2.54 2.03 0.86; In 1.40 -2.25 -2.26; O -1.15 -3.01 1.34", "imaginary_wavenumber_cm⁻¹": 48}, "end": {"metals_about_the_emptied_site": "In3"}, "end_over_the_start_eV": {"r²SCAN": 0.47, "HSE06": 0.28, "DD-PBE0": 0.29, "HISS": 0.16, "HSE06, relaxed": 0.31}, "barrier_eV": {"r²SCAN": 0.97, "HSE06": 0.81, "DD-PBE0": 0.82, "HISS": 0.71, "HSE06, relaxed": 0.86}, "barrier's_range_across_methods": {"eV": 0.26, "percent_of_their_mean": 31}, "zero-point_change_eV": 0.07, "other_saddles_that_slow_it": [{"over_r²SCAN's_highest_eV": {"r²SCAN": -0.1, "HSE06": 0.01, "DD-PBE0": 0.0, "HISS": 0.13}, "imaginary_wavenumber_cm⁻¹": 52, "zero-point_change_eV": 0.03, "prefactor_THz": {"100 °C": 0.18, "250 °C": 0.21, "400 °C": 0.22}}], "rates": {"100 °C": {"prefactor_THz": 0.025, "log10_of_the_rate_per_second": {"r²SCAN": -2.7, "HSE06": -0.6, "DD-PBE0": -0.7, "HISS": -0.2, "HSE06, relaxed": -1.2}, "range_in_decades": 2.5}, "250 °C": {"prefactor_THz": 0.033, "log10_of_the_rate_per_second": {"r²SCAN": 1.2, "HSE06": 2.7, "DD-PBE0": 2.6, "HISS": 3.1, "HSE06, relaxed": 2.2}, "range_in_decades": 1.9}, "400 °C": {"prefactor_THz": 0.038, "log10_of_the_rate_per_second": {"r²SCAN": 3.3, "HSE06": 4.5, "DD-PBE0": 4.4, "HISS": 4.8, "HSE06, relaxed": 4.1}, "range_in_decades": 1.5}}, "notes": ["Its rates count the other saddle given too, while the barrier and the prefactor beside them are those of r²SCAN's highest alone. A height over it is from single points at both saddles, as the search left them, with spin tested only at a narrow gap. Relaxed HSE06 takes HSE06's."]}]}, {"charge": "0", "start": {"vacant_O_site_in_the_perfect_film,_which_isn't_the_chosen_one": {"its_metals_(and_how_many_O_each_has)": "Sn at 2.04 Å (5 O), In at 2.28 Å (5 O), In at 2.29 Å (6 O), In at 2.32 Å (6 O)", "Bader_charge_e": -1.3, "electron's_potential_energy_over_the_mean_at_O_eV": -0.0}, "trapped_electrons": {"of_the_highest_filled_level": "Sn with 4 O has 22% (and gains 0.83 e), In with 5 O has 9% (and gains 0.27 e)", "closest_of_those_metals": "Sn–In at 3.04 Å, against 3.74 in the perfect film"}}, "search": "22 relaxations at neighbouring places, 14 NEBs and 17 saddles", "ionising": "It can give electrons to the conduction band. In r²SCAN the lowest such way found has its top 0.40 eV over the start. That is only an upper bound, and has no rate, since the band lies well over its true edge at this k-point. That way is lower than any hop that was found at this charge, so in r²SCAN it would probably ionise first.", "hops": [{"hop": "the vacancy moves", "saddles_on_the_way": 2, "film's_change": {"furthest_move": "O by 4.05 Å", "move_over_0.5_Å": "4 O and 1 Sn", "bonds_broken": "5 In–O and 2 Sn–O", "bonds_made": "3 In–O and 3 Sn–O"}, "saddle": {"its_unstable_mode_moves_most": "O", "moving_O's_metals": "Sn at 2.05 Å (5 O), In at 2.11 Å (5 O), In at 2.24 Å (5 O)", "atoms_within_3.5_Å_of_the_moving_O_xyz": "O 0.00 0.00 0.00; Sn -1.78 0.86 0.57; In 1.85 -0.05 1.02; In -0.13 -0.21 -2.22; O -2.25 0.46 -1.34; O 0.85 -1.44 2.28; O -2.45 -1.26 0.89; O 2.66 0.75 -0.89; O 0.13 1.86 -2.27; In -0.85 -2.57 1.52; O 2.87 -1.79 0.37; In 1.78 2.61 -1.32; O 2.12 1.61 2.19", "imaginary_wavenumber_cm⁻¹": 114}, "end": {"trapped_electrons": {"of_the_highest_filled_level": "In with 4 O has 22% (and gains 0.64 e), In with 5 O has 13% (and gains 0.39 e)", "closest_of_those_metals": "In–In at 2.82 Å, against 3.26 in the perfect film"}, "metals_about_the_emptied_site": "In3"}, "end_over_the_start_eV": {"r²SCAN": 0.73, "HSE06": 0.8, "DD-PBE0": 0.79, "HISS": 0.91, "HSE06, relaxed": 0.81}, "barrier_eV": {"r²SCAN": 1.91, "HSE06": 2.26, "DD-PBE0": 2.29, "HISS": 2.83, "HSE06, relaxed": 2.28}, "barrier's_range_across_methods": {"eV": 0.92, "percent_of_their_mean": 40}, "zero-point_change_eV": -0.07, "rates": {"100 °C": {"prefactor_THz": 110.0, "log10_of_the_rate_per_second": {"DD-PBE0": -16.9}}, "250 °C": {"prefactor_THz": 81.0, "log10_of_the_rate_per_second": {"DD-PBE0": -8.2}}, "400 °C": {"prefactor_THz": 71.0, "log10_of_the_rate_per_second": {"DD-PBE0": -3.3}}}, "notes": ["At the saddle, in r²SCAN, HSE06, HISS and relaxed HSE06, the highest filled level lies over the conduction edge or within 0.3 eV of it, so in a larger cell the band may take its electrons.", "At the saddle, in HISS, two electrons are unpaired, though the structure was found without spin.", "At the end, in r²SCAN, the highest filled level lies over the conduction edge or within 0.3 eV of it, so in a larger cell the band may take its electrons."]}], "notes": ["The search went on past any minimum in which its electrons stayed on the same two metals, or in the same lone pair of a Sn, Sb or Ge, and counted that as its own site."]}], "note_on_the_runs": "A run of rough relaxations has up to four, with the time of all and the steps of the longest.", "run_times": ["rough r²SCAN relaxations of a search, in our DFT code, 18 runs (154 atoms): 137 to 1,044 s each on 4 vCPUs (AMD EPYC, Intel Xeon).", "rough r²SCAN bands, with their saddles and descents, in our DFT code, 102 runs (154 atoms): 174 to 4,243 s each on 4 vCPUs (AMD EPYC, Intel Xeon).", "r²SCAN saddle search and single point, in our DFT code, 5 runs (154 atoms): 208 to 932 s each on 8 vCPUs (AMD EPYC, Intel Xeon).", "single points in HSE06, DD-PBE0, HISS, with the search for lower states, in our DFT code, 8 runs (154 atoms): 38 to 151 s each on one H100.", "HSE06 saddle search and single point, in our DFT code, 4 runs (154 atoms): 27 to 87 s each on one H100.", "r²SCAN relaxation and single point, in our DFT code, 4 runs (154 atoms): 180 to 588 s each on 8 vCPUs (AMD EPYC, Intel Xeon).", "HSE06 relaxation and single point, in our DFT code, 4 runs (154 atoms): 20 to 27 s each on one H100.", "the whole cell's rough r²SCAN force constants, by finite differences, in our DFT code, 7 runs (154 atoms): 158 to 202 s each on one H100.", "single points in r²SCAN, HSE06, DD-PBE0, HISS, with the search for lower states, in our DFT code, 2 runs (154 atoms): 37 to 60 s each on one H100."]}